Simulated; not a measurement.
{"material": "R-3m Bi₂Se₃(0001) on P-31m InSiTe₃(0001)", "family": "junctions of semiconductors and insulators", "design": {"substrate": "InSiTe3", "film": "Bi2Se3", "fit": 1}, "method": "One abrupt interface between two stoichiometric slabs in vacuum, at 0 K, with the film strained to the substrate. Indices are on the axes of each space group's standard setting. Each crystal was relaxed beforehand in r²SCAN+rVV10 in VASP. The learned potential PET-MAD ranked its faces and endings, and with D3 chose the arrangement, and but for magnetic metals and some other magnets set the film's thinning and inner displacements and each slab's far face, which DFT holds as they are. r²SCAN+rVV10 in our DFT code (PAW, 480 eV, dipole correction) relaxed up to 6 Å on each side of the interface, and the same atoms of each slab alone, for up to three pairs of endings. The values are those of the pair with the highest work of separation less the cost of its two cuts, which is the potential's less what the bare slabs gain in DFT. Band edges are those of the unstrained bulk crystals in HSE06, plus any spin–orbit shift, lined up by the atoms' potentials in each slab's middle, and followed to the interface along any field there. The spin–orbit shifts of InSiTe₃ and Bi₂Se₃ are HSE06's own, on that build. They're how far the whole zone's edges move, against the mean potential, when the coupling is turned on.", "check_against_measurements": {"summary": "The valence offsets were compared with published measurements on 103 pairs, whatever face was measured, and the conduction offsets on 40, many of them derived from measured gaps. They were 0.91 and 0.93 eV off (root mean square). Half of the valence offsets were within 0.38 eV, but 19 missed by over 1 eV, and the worst by 3.9 eV. Sorted afterwards, those with a face that is said to be made neutral by a partly filled plane, or with a warning of a field, did no better than predicting no change, and those with a gap of over 6 eV were about 1.2 eV off. The work and the dipole are unchecked. About a fifth of the library was added after this comparison: most of its magnets, ordered alloys and semimetals, every crystal of over 24 atoms, and those with Pr, Nd or a noble gas.", "properties": {"valence offset": {"bar": "missed, with a mean error in a change of 0.92 eV, against a bar of 0.35 and 1.76 for predicting no change", "least_change_taken_as_resolved": "0.95 eV"}, "conduction offset": {"bar": "missed, with a mean error in a change of 0.70 eV, against a bar of 0.35 and 1.42 for predicting no change", "least_change_taken_as_resolved": "0.95 eV"}}}, "known_limit": "Our DFT code often warns that a k-mesh, which is shifted off Γ, lacks the crystal's symmetry. For 107 bulk crystals with that warning, the HSE06 gaps were within 0.1 eV of VASP's. Its effect on the slabs is untested.", "warnings": ["Nothing tests how far the two crystals would react in time, or whether this interface could be grown. Other faces, endings or oxygen contents can give very different values."], "caution": "Some of these results are doubtful; see the notes after them.", "substrate": {"formula": "InSiTe3", "space_group": "P-31m", "lattice_lengths_A": [7.08, 7.08, 7.206], "face": "(0001)", "cells_in_the_ending": 1, "outer_planes_before_relaxing": "Te₃, Si at 0.7 Å, In₂ at 1.9 Å", "on_the_relaxed_bare_face": "each element's outermost atom lies at a depth of 0.0 Å for Te, 0.7 Å for Si and 1.9 Å for In", "hse06_gap_eV": 0.79, "r2scan_rvv10_gap_without_spin_orbit_coupling_eV": 0.67, "spin_orbit_coupling_included": true, "bare_ionisation_energy_eV": 5.4, "bare_electron_affinity_eV": 4.6}, "film": {"formula": "Bi2Se3", "space_group": "R-3m", "lattice_lengths_A": [4.148, 4.148, 29.205], "face": "(0001)", "cells_in_the_ending": 1, "outer_planes_before_relaxing": "Se, Bi at 1.6 Å", "on_the_relaxed_bare_face": "each element's outermost atom lies at a depth of 0.0 Å for Se and 1.6 Å for Bi", "note": "The lattice lengths are the unstrained crystal's, and the bare levels the strained film's.", "hse06_gap_eV": null, "r2scan_rvv10_gap_without_spin_orbit_coupling_eV": 0.57, "spin_orbit_coupling_included": true, "bare_ionisation_energy_eV": null, "bare_electron_affinity_eV": null}, "fit": "3 cells of Bi₂Se₃(0001) on 1 of InSiTe₃(0001), with [10-10] along [11-20], in 43.4 Å² and 85 atoms; the film is strained by −1.5% and −1.5% in the plane and +1.6% along its normal", "values": {"valence_offset_eV": null, "conduction_offset_eV": null, "work_of_separation_J_per_m2": 0.28, "shortest_distance_across_A": 3.83, "interface_dipole_eV": null, "alignment": null}, "standard_errors": {}, "definitions": {"valence_offset_eV": "The film's valence edge less the substrate's.", "conduction_offset_eV": "The film's conduction edge less the substrate's.", "work_of_separation_J_per_m2": "The energy to part the interface into two relaxed slabs, with the film still strained.", "shortest_distance_across_A": "The shortest distance between an atom of the substrate and one of the film.", "interface_dipole_eV": "How far joining raises the film's levels against the substrate's, from where a common vacuum level puts them."}, "search": ["the learned potential PET-MAD, with D3's dispersion, relaxed 32 placings, and has a work of separation of 0.32 J/m² for this one", "InSiTe₃ ends, before relaxing and in one cell of its face, in Te₃, Si at 0.7 Å, In₂ at 1.9 Å", "Bi₂Se₃ ends, before relaxing and in one cell of its face, in Se, Bi at 1.6 Å"], "other_endings": [], "bonding": "shortest distance across 3.83 Å (Se–Si, the film's atom first); contacts within 1.17 times their covalent radii and 0.7 Å of both atoms' shortest: none", "structure": {"cell_A": [[7.08, 0.0, 0.0], [-3.54, 6.131, 0.0], [0.0, 0.0, 69.12]], "symbols": "Te Te Te Si In In Si Te Te Te Te Te Te Si In In Si Te Te Te Te Te Te Si In In Si Te Te Te Te Te Te Si In In Si Te Te Te Se Bi Se Bi Se Se Bi Se Bi Se Se Bi Se Bi Se Se Bi Se Bi Se Se Bi Se Bi Se Se Bi Se Bi Se Se Bi Se Bi Se Se Bi Se Bi Se Se Bi Se Bi Se", "substrate_atoms": 40, "positions_from_the_learned_potential_A": [[4.74, 4.05, 7.0], [1.2, 2.07, 7.0], [1.14, 6.13, 7.0], [3.54, 6.13, 7.74], [0.0, 4.09, 8.89], [3.54, 2.05, 8.89], [0.0, 0.0, 10.04], [-1.2, 2.08, 10.78], [2.34, 4.05, 10.78], [2.4, -0.0, 10.78], [-2.34, 4.05, 14.19], [1.2, 2.08, 14.19], [1.14, 6.13, 14.19], [0.0, 0.0, 14.93], [0.0, 4.09, 16.08], [3.54, 2.04, 16.08], [0.0, 0.0, 17.24], [-1.2, 2.08, 17.98], [2.34, 4.05, 17.98], [2.4, -0.0, 17.98], [-2.34, 4.05, 21.39], [1.2, 2.08, 21.39], [1.14, 6.13, 21.39], [0.0, 0.0, 22.14], [0.0, 4.09, 23.29], [3.54, 2.04, 23.29], [0.0, 0.0, 24.45], [-1.2, 2.08, 25.19], [2.34, 4.05, 25.19], [2.4, -0.0, 25.19], [-2.33, 4.05, 28.49], [1.21, 2.07, 28.49], [1.16, 6.13, 28.49], [0.01, 0.0, 29.23], [0.02, 4.09, 30.37], [3.56, 2.04, 30.37], [-3.52, 6.13, 31.53], [-1.18, 2.08, 32.26], [2.36, 4.06, 32.26], [-1.12, 6.13, 32.26], [-1.13, 6.12, 62.12], [1.23, 6.12, 60.55], [3.59, 2.04, 58.59], [-1.13, 2.04, 56.65], [1.22, 6.12, 55.06], [3.58, 2.03, 52.28], [-1.14, 2.03, 50.69], [1.22, 6.12, 48.72], [3.59, 2.04, 46.76], [-1.14, 2.04, 45.17], [1.22, 6.12, 42.39], [3.58, 2.03, 40.8], [-1.13, 2.03, 38.86], [1.22, 6.12, 36.9], [3.58, 2.04, 35.32], [-1.13, 2.03, 62.12], [1.23, 2.03, 60.55], [0.05, 4.08, 58.59], [2.41, 4.08, 56.65], [1.22, 2.04, 55.06], [0.04, 4.08, 52.28], [2.4, 4.08, 50.69], [1.22, 2.03, 48.72], [0.05, 4.08, 46.76], [2.4, 4.08, 45.17], [1.22, 2.03, 42.39], [0.04, 4.08, 40.8], [2.4, 4.08, 38.86], [1.23, 2.04, 36.9], [0.04, 4.08, 35.32], [2.41, 4.08, 62.12], [-2.31, 4.08, 60.55], [-3.49, 6.12, 58.59], [-1.13, 6.12, 56.65], [-2.32, 4.08, 55.06], [-3.5, 6.12, 52.28], [-1.14, 6.12, 50.69], [-2.32, 4.08, 48.72], [-3.49, 6.12, 46.76], [-1.14, 6.12, 45.17], [-2.32, 4.08, 42.39], [-3.5, 6.12, 40.8], [-1.14, 6.12, 38.86], [-2.32, 4.07, 36.9], [-3.5, 6.12, 35.33]], "relaxed_positions_A": [[4.74, 4.05, 7.0], [1.2, 2.07, 7.0], [1.14, 6.13, 7.0], [3.54, 6.13, 7.74], [0.0, 4.09, 8.89], [3.54, 2.05, 8.89], [0.0, 0.0, 10.04], [-1.2, 2.08, 10.78], [2.34, 4.05, 10.78], [2.4, 0.0, 10.78], [-2.34, 4.05, 14.19], [1.2, 2.08, 14.19], [1.14, 6.13, 14.19], [0.0, 0.0, 14.93], [0.0, 4.09, 16.08], [3.54, 2.04, 16.08], [0.0, 0.0, 17.24], [-1.2, 2.08, 17.98], [2.34, 4.05, 17.98], [2.4, 0.0, 17.98], [-2.34, 4.05, 21.39], [1.2, 2.08, 21.39], [1.14, 6.13, 21.39], [0.0, 0.0, 22.14], [0.0, 4.09, 23.29], [3.54, 2.04, 23.29], [0.0, 0.0, 24.45], [-1.2, 2.08, 25.19], [2.34, 4.05, 25.19], [2.4, 0.0, 25.19], [-2.32, 4.05, 28.49], [1.21, 2.08, 28.49], [1.15, 6.13, 28.49], [0.02, -0.0, 29.23], [0.02, 4.09, 30.38], [3.56, 2.04, 30.38], [-3.52, 6.13, 31.53], [-1.18, 2.08, 32.27], [2.36, 4.05, 32.27], [-1.12, 6.13, 32.27], [-1.13, 6.13, 62.19], [1.23, 6.13, 60.61], [3.58, 2.04, 58.66], [-1.14, 2.04, 56.71], [1.22, 6.13, 55.12], [3.58, 2.04, 52.34], [-1.14, 2.04, 50.75], [1.22, 6.13, 48.78], [3.58, 2.04, 46.82], [-1.14, 2.04, 45.23], [1.22, 6.12, 42.45], [3.58, 2.04, 40.86], [-1.14, 2.04, 38.9], [1.22, 6.12, 36.95], [3.58, 2.04, 35.37], [-1.13, 2.04, 62.19], [1.23, 2.04, 60.61], [0.04, 4.08, 58.66], [2.4, 4.08, 56.71], [1.22, 2.04, 55.12], [0.04, 4.08, 52.34], [2.4, 4.08, 50.75], [1.22, 2.04, 48.78], [0.04, 4.08, 46.82], [2.4, 4.08, 45.23], [1.22, 2.04, 42.45], [0.04, 4.08, 40.86], [2.4, 4.08, 38.9], [1.22, 2.04, 36.95], [0.04, 4.08, 35.37], [2.41, 4.08, 62.19], [-2.31, 4.08, 60.61], [-3.49, 6.13, 58.66], [-1.14, 6.13, 56.71], [-2.32, 4.08, 55.12], [-3.5, 6.12, 52.34], [-1.14, 6.12, 50.75], [-2.32, 4.08, 48.78], [-3.5, 6.13, 46.82], [-1.14, 6.13, 45.23], [-2.32, 4.08, 42.45], [-3.5, 6.12, 40.86], [-1.14, 6.12, 38.9], [-2.32, 4.08, 36.95], [-3.5, 6.12, 35.37]], "largest_force_eV_per_A": 0.05}, "notes_on_the_results": {"warnings": ["Over the whole zone, and with spin–orbit coupling, HSE06 leaves Bi₂Se₃ next to no gap, so it has no band edges to line up.", "The comparison with measurements had no search of the whole zone, and took every spin–orbit shift from r²SCAN, so it doesn't test how the edges of InSiTe₃ are found here."], "why_null": "Values of hse06_gap_eV, bare_ionisation_energy_eV, bare_electron_affinity_eV, valence_offset_eV, conduction_offset_eV, alignment and interface_dipole_eV that aren't known to be sound are left out."}, "run_times": ["structure search with the learned potential PET-MAD and D3 (85 atoms): 262 s on 16 vCPUs (AMD EPYC).", "r²SCAN+rVV10 potentials and edges of a bulk crystal in our DFT code, 2 runs (5 to 10 atoms): 5 to 10 s each on 16 vCPUs (AMD EPYC, Intel Xeon).", "HSE06 band edges of a bulk crystal in our DFT code, 2 runs (5 to 10 atoms): 9 to 15 s each on 16 vCPUs (AMD EPYC).", "r²SCAN+rVV10 relaxation of a slab in our DFT code, 3 runs (40 to 85 atoms): 42 to 272 s each on 16 vCPUs (AMD EPYC).", "r²SCAN+rVV10 single point of a slab in our DFT code, 3 runs (40 to 85 atoms): 27 to 244 s each on 16 vCPUs (AMD EPYC, Intel Xeon).", "HSE06 band edges of InSiTe₃, at listed points and over the zone, in our DFT code (10 atoms): 36 s on 16 vCPUs (Intel Xeon).", "HSE06 band edges of InSiTe₃ over the zone, without and with spin–orbit coupling, each started from r²SCAN, in our DFT code (10 atoms): 193 s on 16 vCPUs (Intel Xeon).", "HSE06 band edges of Bi₂Se₃, at listed points and over the zone, in our DFT code (5 atoms): 15 s on 16 vCPUs (AMD EPYC).", "HSE06 band edges of Bi₂Se₃ over the zone, without and with spin–orbit coupling, each started from r²SCAN, in our DFT code (5 atoms): 351 s on 16 vCPUs (Intel Xeon)."]}